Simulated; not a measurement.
{"material": "Pna2₁ BiInO₃(110) on I4₁/amd Mg₂NF(001)", "family": "junctions of semiconductors and insulators", "design": {"substrate": "Mg2NF", "film": "BiInO3", "fit": 1}, "method": "One abrupt interface between two stoichiometric slabs in vacuum, at 0 K, with the film strained to the substrate. Indices are on the axes of each space group's standard setting. Each crystal was relaxed beforehand in r²SCAN+rVV10 in VASP. The learned potential PET-MAD ranked its faces and endings, and with D3 chose the arrangement, and but for magnetic metals and some other magnets set the film's thinning and inner displacements and each slab's far face, which DFT holds as they are. r²SCAN+rVV10 in our DFT code (PAW, 480 eV, dipole correction) relaxed up to 6 Å on each side of the interface, and the same atoms of each slab alone, for up to three pairs of endings. The values are those of the pair with the highest work of separation less the cost of its two cuts, which is the potential's less what the bare slabs gain in DFT. Band edges are those of the unstrained bulk crystals in HSE06, plus any spin–orbit shift, lined up by the atoms' potentials in each slab's middle, and followed to the interface along any field there. The spin–orbit shifts of BiInO₃ are HSE06's own, on that build. They're how far the whole zone's edges move, against the mean potential, when the coupling is turned on.", "check_against_measurements": {"summary": "The valence offsets were compared with published measurements on 103 pairs, whatever face was measured, and the conduction offsets on 40, many of them derived from measured gaps. They were 0.91 and 0.93 eV off (root mean square). Half of the valence offsets were within 0.38 eV, but 19 missed by over 1 eV, and the worst by 3.9 eV. Sorted afterwards, those with a face that is said to be made neutral by a partly filled plane, or with a warning of a field, did no better than predicting no change, and those with a gap of over 6 eV were about 1.2 eV off. The work and the dipole are unchecked. About a fifth of the library was added after this comparison: most of its magnets, ordered alloys and semimetals, every crystal of over 24 atoms, and those with Pr, Nd or a noble gas.", "properties": {"valence offset": {"bar": "missed, with a mean error in a change of 0.92 eV, against a bar of 0.35 and 1.76 for predicting no change", "least_change_taken_as_resolved": "0.95 eV"}, "conduction offset": {"bar": "missed, with a mean error in a change of 0.70 eV, against a bar of 0.35 and 1.42 for predicting no change", "least_change_taken_as_resolved": "0.95 eV"}}}, "known_limit": "Our DFT code often warns that a k-mesh, which is shifted off Γ, lacks the crystal's symmetry. For 107 bulk crystals with that warning, the HSE06 gaps were within 0.1 eV of VASP's. Its effect on the slabs is untested.", "warnings": ["Nothing tests how far the two crystals would react in time, or whether this interface could be grown. Other faces, endings or oxygen contents can give very different values."], "caution": "Some of these results are doubtful; see the notes after them.", "substrate": {"formula": "Mg2NF", "space_group": "I4_1/amd", "lattice_lengths_A": [4.156, 4.156, 9.986], "face": "(001)", "cells_in_the_ending": 1, "outer_planes_before_relaxing": "Mg, NF at 0.4 Å, Mg at 0.7 Å, Mg at 2.5 Å", "on_the_relaxed_bare_face": "each element's outermost atom lies at a depth of 0.0 Å for Mg, 0.1 Å for F and 0.3 Å for N", "hse06_gap_eV": 3.67, "r2scan_rvv10_gap_without_spin_orbit_coupling_eV": 2.93, "spin_orbit_coupling_included": false, "bare_ionisation_energy_eV": 4.92, "bare_electron_affinity_eV": 1.25}, "film": {"formula": "BiInO3", "space_group": "Pna2_1", "lattice_lengths_A": [5.972, 5.618, 8.322], "face": "(110)", "cells_in_the_ending": 1, "outer_planes_before_relaxing": "Bi₂O₂, O₂ at 1.4 Å, O₂ at 1.7 Å, In₄O at 2.1 Å (the cut goes through a plane of Bi₄O₄, and leaves it partly filled, with Bi₂O₂)", "on_the_relaxed_bare_face": "each element's outermost atom lies at a depth of 0.0 Å for O, 0.0 Å for Bi and 1.9 Å for In", "note": "The lattice lengths are the unstrained crystal's, and the bare levels the strained film's.", "hse06_gap_eV": 3.68, "r2scan_rvv10_gap_without_spin_orbit_coupling_eV": 3.42, "spin_orbit_coupling_included": true, "bare_ionisation_energy_eV": 5.96, "bare_electron_affinity_eV": 2.28}, "fit": "1 cell of BiInO₃(110) on 4 of Mg₂NF(001), with [1-10] along [100], in 69.1 Å² and 228 atoms; the film is strained by +1.4% and −0.1% in the plane and −0.4% along its normal", "values": {"valence_offset_eV": -1.27, "conduction_offset_eV": -1.26, "work_of_separation_J_per_m2": 1.03, "shortest_distance_across_A": 1.97, "interface_dipole_eV": -0.23, "alignment": "staggered (type II), with the lower conduction edge in BiInO₃ and the higher valence edge in Mg₂NF"}, "standard_errors": {}, "definitions": {"valence_offset_eV": "The film's valence edge less the substrate's.", "conduction_offset_eV": "The film's conduction edge less the substrate's.", "work_of_separation_J_per_m2": "The energy to part the interface into two relaxed slabs, with the film still strained.", "shortest_distance_across_A": "The shortest distance between an atom of the substrate and one of the film.", "interface_dipole_eV": "How far joining raises the film's levels against the substrate's, from where a common vacuum level puts them."}, "search": ["the learned potential PET-MAD, with D3's dispersion, relaxed 48 placings of 3 pairs of endings, and has a work of separation of 1.08 J/m² for this one", "Mg₂NF ends, before relaxing and in one cell of its face, in Mg, NF at 0.4 Å, Mg at 0.7 Å, Mg at 2.5 Å", "BiInO₃ ends, before relaxing and in one cell of its face, in Bi₂O₂, O₂ at 1.4 Å, O₂ at 1.7 Å, In₄O at 2.1 Å (the cut goes through a plane of Bi₄O₄, and leaves it partly filled, with Bi₂O₂)"], "other_endings": ["in the same DFT with BiInO₃ ending in another arrangement of the same planes, which ranks 0.16 J/m² behind: valence offset −0.45 eV, conduction offset −0.44 eV, dipole +0.90 eV and work of separation 0.98 J/m², with a bare ionisation energy of 6.27 eV for BiInO₃ and O–Mg nearest across (its joined cell's furthest atom, of Mg, moved 0.53 Å)", "in the same DFT with BiInO₃ ending in BiO₂, Bi at 0.5 Å, O₂ at 1.6 Å, O₂ at 1.9 Å (the cut goes through a plane of Bi₂O₄, and leaves it partly filled, with BiO₂), which ranks 0.24 J/m² behind: valence offset −0.72 eV, conduction offset −0.72 eV, dipole +0.53 eV and work of separation 0.83 J/m², with a bare ionisation energy of 6.17 eV for BiInO₃ and O–Mg nearest across (its joined cell's furthest atom, of O, moved 0.70 Å)"], "bonding": "shortest distance across 1.97 Å (O–Mg, the film's atom first); contacts within 1.17 times their covalent radii and 0.7 Å of both atoms' shortest: O–Mg 5.8 per nm² at 1.97–1.99 Å, Bi–N 2.9 per nm² at 2.20–2.36 Å", "structure": {"cell_A": [[8.312, 0.0, 0.0], [0.0, 8.312, 0.0], [0.0, 0.0, 53.76]], "symbols": "Mg N F Mg Mg N F Mg Mg N F Mg Mg N F Mg Mg N F Mg Mg N F Mg Mg N F Mg Mg N F Mg Mg N F Mg Mg N F Mg Mg N F Mg Mg N F Mg Mg N F Mg Mg N F Mg Mg N F Mg Mg N F Mg Mg N F Mg Mg N F Mg Mg N F Mg Mg N F Mg Mg N F Mg Mg N F Mg Mg N F Mg Mg N F Mg Mg N F Mg Mg N F Mg Mg N F Mg Mg N F Mg Mg N F Mg Mg N F Mg Mg N F Mg Mg N F Mg O O Bi Bi O O O O In In In In O O O O Bi Bi O O O O Bi Bi O O O O In In In In O O O O Bi Bi O O O O Bi Bi O O O O In In In In O O O O Bi Bi O O O O Bi Bi O O O O In In In In O O O O Bi Bi O O O O Bi Bi O O O O In In In In O O O O Bi Bi O O", "substrate_atoms": 128, "positions_from_the_learned_potential_A": [[2.07, 2.08, 6.69], [2.07, 4.16, 7.02], [4.15, 2.08, 6.75], [8.31, 8.31, 7.28], [2.08, 4.16, 9.12], [4.15, 4.16, 9.49], [2.08, 2.08, 9.55], [8.31, 2.08, 9.88], [4.16, 4.16, 11.62], [4.16, 2.08, 11.99], [2.08, 4.16, 11.99], [2.08, 2.08, 12.36], [4.16, 2.08, 14.12], [2.08, 2.08, 14.49], [4.16, 4.16, 14.49], [2.08, 0.0, 14.86], [2.08, 2.08, 16.62], [2.08, 4.16, 16.99], [4.16, 2.08, 16.99], [0.0, 0.0, 17.35], [2.08, 4.16, 19.11], [4.16, 4.16, 19.48], [2.08, 2.08, 19.48], [0.0, 2.08, 19.85], [4.15, 4.17, 21.6], [4.13, 2.08, 22.01], [2.08, 4.12, 21.85], [2.05, 2.08, 22.35], [4.08, 2.07, 24.1], [2.06, 2.08, 24.67], [0.05, 0.02, 24.41], [2.16, 8.09, 25.12], [2.07, 6.23, 6.69], [2.07, 0.0, 7.02], [4.15, 6.23, 6.75], [8.31, 4.15, 7.28], [2.08, 8.31, 9.12], [4.15, 8.31, 9.49], [2.08, 6.23, 9.55], [8.31, 6.23, 9.88], [4.16, 8.31, 11.62], [4.16, 6.23, 11.99], [2.08, 8.31, 11.99], [2.08, 6.23, 12.36], [4.16, 6.23, 14.12], [2.08, 6.23, 14.49], [4.16, 8.31, 14.49], [2.08, 4.16, 14.86], [2.08, 6.23, 16.62], [2.08, 8.31, 16.99], [4.16, 6.23, 16.99], [0.0, 4.16, 17.35], [2.08, 8.31, 19.11], [4.16, 8.31, 19.48], [2.08, 6.23, 19.48], [0.0, 6.23, 19.85], [4.15, 8.3, 21.6], [4.18, 6.24, 21.94], [2.08, 0.04, 21.86], [2.11, 6.23, 22.3], [4.21, 6.24, 24.1], [2.13, 6.23, 24.34], [0.03, 4.14, 24.36], [2.17, 4.37, 25.11], [6.23, 2.08, 6.69], [6.23, 4.16, 7.02], [8.31, 2.08, 6.75], [4.15, 8.31, 7.28], [6.23, 4.16, 9.12], [8.31, 4.16, 9.49], [6.23, 2.08, 9.55], [4.15, 2.08, 9.88], [8.31, 4.16, 11.62], [8.31, 2.08, 11.99], [6.23, 4.16, 11.99], [6.23, 2.08, 12.36], [8.31, 2.08, 14.12], [6.23, 2.08, 14.49], [8.31, 4.16, 14.49], [6.23, 0.0, 14.86], [6.23, 2.08, 16.62], [6.23, 4.16, 16.99], [8.31, 2.08, 16.99], [4.16, 0.0, 17.35], [6.23, 4.16, 19.11], [8.31, 4.16, 19.48], [6.23, 2.08, 19.48], [4.16, 2.08, 19.85], [0.0, 4.16, 21.62], [8.3, 2.08, 22.02], [6.23, 4.12, 21.89], [6.21, 2.08, 22.35], [8.31, 2.08, 24.12], [6.17, 2.08, 24.53], [4.21, 0.01, 24.69], [6.4, 8.12, 24.99], [6.23, 6.23, 6.69], [6.23, 0.0, 7.02], [8.31, 6.23, 6.75], [4.15, 4.15, 7.28], [6.23, 8.31, 9.12], [8.31, 8.31, 9.49], [6.23, 6.23, 9.55], [4.15, 6.23, 9.88], [8.31, 8.31, 11.62], [8.31, 6.23, 11.99], [6.23, 8.31, 11.99], [6.23, 6.23, 12.36], [8.31, 6.23, 14.12], [6.23, 6.23, 14.49], [8.31, 8.31, 14.49], [6.23, 4.16, 14.86], [6.23, 6.23, 16.62], [6.23, 8.31, 16.99], [8.31, 6.23, 16.99], [4.16, 4.16, 17.35], [6.23, 8.31, 19.11], [8.31, 8.31, 19.48], [6.23, 6.23, 19.48], [4.16, 6.23, 19.85], [0.01, 8.31, 21.62], [0.02, 6.24, 21.92], [6.23, 0.04, 21.88], [6.26, 6.24, 22.29], [0.07, 6.24, 24.04], [6.29, 6.24, 24.34], [4.22, 4.15, 24.69], [6.4, 4.35, 24.96], [6.17, 7.78, 47.07], [6.89, 5.02, 46.89], [7.99, 6.72, 47.06], [4.29, 6.52, 46.75], [3.86, 0.07, 45.84], [2.15, 6.2, 45.88], [4.01, 3.67, 45.34], [6.65, 2.14, 45.08], [6.01, 0.21, 45.1], [2.01, 4.28, 45.03], [1.97, 8.26, 44.97], [6.15, 4.19, 45.15], [5.28, 6.25, 44.87], [8.18, 7.69, 45.08], [1.71, 2.03, 44.54], [0.0, 4.28, 44.36], [8.12, 2.35, 43.38], [3.98, 2.51, 43.37], [2.49, 7.61, 43.03], [2.76, 4.34, 43.0], [5.55, 0.05, 43.03], [5.77, 3.78, 42.99], [4.44, 6.47, 42.76], [0.23, 6.43, 42.63], [0.08, 0.09, 41.71], [6.64, 6.23, 41.54], [0.11, 3.57, 41.39], [2.82, 2.07, 41.26], [2.19, 0.05, 40.99], [6.33, 4.21, 40.99], [6.34, 0.06, 40.98], [2.17, 4.21, 40.98], [1.54, 6.22, 40.71], [4.24, 7.73, 40.58], [6.09, 2.07, 40.32], [4.28, 4.29, 40.28], [4.12, 2.35, 39.2], [8.26, 2.35, 39.19], [6.89, 7.73, 38.99], [7.19, 4.3, 38.97], [1.58, 0.14, 38.93], [1.88, 3.56, 38.91], [0.49, 6.53, 38.71], [4.62, 6.51, 38.68], [4.48, 0.13, 37.61], [2.68, 6.22, 37.57], [4.52, 3.57, 37.31], [7.23, 2.07, 37.18], [6.6, 0.05, 36.91], [2.42, 4.21, 36.91], [2.44, 0.06, 36.9], [6.58, 4.21, 36.91], [5.95, 6.22, 36.63], [0.34, 7.73, 36.5], [2.19, 2.07, 36.24], [0.38, 4.29, 36.2], [0.22, 2.35, 35.12], [4.35, 2.35, 35.11], [2.98, 7.73, 34.91], [3.29, 4.3, 34.89], [5.99, 0.14, 34.85], [6.29, 3.56, 34.83], [4.9, 6.53, 34.63], [0.72, 6.51, 34.61], [0.58, 0.13, 33.53], [7.09, 6.22, 33.49], [0.61, 3.57, 33.24], [3.33, 2.07, 33.11], [2.69, 0.05, 32.83], [6.83, 4.21, 32.83], [6.84, 0.06, 32.83], [2.67, 4.21, 32.83], [2.04, 6.22, 32.56], [4.75, 7.73, 32.43], [6.59, 2.08, 32.13], [4.78, 4.29, 32.17], [4.65, 2.36, 31.07], [0.51, 2.34, 31.05], [7.58, 7.81, 30.9], [7.78, 4.31, 30.83], [2.09, 0.08, 30.73], [2.3, 3.73, 30.75], [1.02, 6.43, 30.63], [5.2, 6.41, 30.52], [5.05, 0.11, 29.51], [3.27, 6.22, 29.38], [5.06, 3.77, 29.35], [7.79, 2.08, 29.11], [7.07, 0.04, 28.85], [3.07, 4.18, 28.78], [3.08, 0.01, 28.8], [7.04, 4.19, 28.81], [6.84, 6.25, 28.82], [1.97, 8.24, 27.07], [2.77, 2.07, 28.48], [1.96, 4.21, 27.06], [1.25, 2.07, 26.93], [5.53, 2.1, 26.65], [6.78, 0.43, 26.84], [6.82, 3.75, 26.8]], "relaxed_positions_A": [[2.07, 2.08, 6.69], [2.07, 4.16, 7.02], [4.15, 2.08, 6.75], [8.31, 8.31, 7.28], [2.08, 4.16, 9.12], [4.15, 4.16, 9.49], [2.08, 2.08, 9.55], [8.31, 2.08, 9.88], [4.16, 4.16, 11.62], [4.16, 2.08, 11.99], [2.08, 4.16, 11.99], [2.08, 2.08, 12.36], [4.16, 2.08, 14.12], [2.08, 2.08, 14.49], [4.16, 4.16, 14.49], [2.08, 0.0, 14.86], [2.08, 2.08, 16.62], [2.08, 4.16, 16.99], [4.16, 2.08, 16.99], [0.0, 0.0, 17.35], [2.08, 4.16, 19.11], [4.16, 4.16, 19.48], [2.08, 2.08, 19.48], [0.0, 2.08, 19.85], [4.15, 4.17, 21.61], [4.12, 2.08, 22.04], [2.08, 4.12, 21.88], [2.05, 2.08, 22.34], [4.07, 2.07, 24.13], [2.06, 2.08, 24.76], [0.04, 0.02, 24.47], [2.15, 8.07, 25.19], [2.07, 6.23, 6.69], [2.07, 0.0, 7.02], [4.15, 6.23, 6.75], [8.31, 4.15, 7.28], [2.08, 8.31, 9.12], [4.15, 8.31, 9.49], [2.08, 6.23, 9.55], [8.31, 6.23, 9.88], [4.16, 8.31, 11.62], [4.16, 6.23, 11.99], [2.08, 8.31, 11.99], [2.08, 6.23, 12.36], [4.16, 6.23, 14.12], [2.08, 6.23, 14.49], [4.16, 8.31, 14.49], [2.08, 4.16, 14.86], [2.08, 6.23, 16.62], [2.08, 8.31, 16.99], [4.16, 6.23, 16.99], [0.0, 4.16, 17.35], [2.08, 8.31, 19.11], [4.16, 8.31, 19.48], [2.08, 6.23, 19.48], [0.0, 6.23, 19.85], [4.15, 8.3, 21.6], [4.18, 6.23, 21.96], [2.08, 0.04, 21.87], [2.11, 6.24, 22.32], [4.21, 6.23, 24.13], [2.13, 6.23, 24.37], [0.04, 4.14, 24.42], [2.15, 4.39, 25.18], [6.23, 2.08, 6.69], [6.23, 4.16, 7.02], [8.31, 2.08, 6.75], [4.15, 8.31, 7.28], [6.23, 4.16, 9.12], [8.31, 4.16, 9.49], [6.23, 2.08, 9.55], [4.15, 2.08, 9.88], [8.31, 4.16, 11.62], [8.31, 2.08, 11.99], [6.23, 4.16, 11.99], [6.23, 2.08, 12.36], [8.31, 2.08, 14.12], [6.23, 2.08, 14.49], [8.31, 4.16, 14.49], [6.23, 0.0, 14.86], [6.23, 2.08, 16.62], [6.23, 4.16, 16.99], [8.31, 2.08, 16.99], [4.16, 0.0, 17.35], [6.23, 4.16, 19.11], [8.31, 4.16, 19.48], [6.23, 2.08, 19.48], [4.16, 2.08, 19.85], [0.0, 4.16, 21.63], [8.3, 2.08, 22.04], [6.23, 4.11, 21.92], [6.21, 2.08, 22.38], [8.31, 2.07, 24.15], [6.16, 2.08, 24.58], [4.21, 0.01, 24.79], [6.39, 8.11, 25.04], [6.23, 6.23, 6.69], [6.23, 0.0, 7.02], [8.31, 6.23, 6.75], [4.15, 4.15, 7.28], [6.23, 8.31, 9.12], [8.31, 8.31, 9.49], [6.23, 6.23, 9.55], [4.15, 6.23, 9.88], [8.31, 8.31, 11.62], [8.31, 6.23, 11.99], [6.23, 8.31, 11.99], [6.23, 6.23, 12.36], [8.31, 6.23, 14.12], [6.23, 6.23, 14.49], [8.31, 8.31, 14.49], [6.23, 4.16, 14.86], [6.23, 6.23, 16.62], [6.23, 8.31, 16.99], [8.31, 6.23, 16.99], [4.16, 4.16, 17.35], [6.23, 8.31, 19.11], [8.31, 8.31, 19.48], [6.23, 6.23, 19.48], [4.16, 6.23, 19.85], [0.0, 8.3, 21.62], [0.02, 6.24, 21.94], [6.23, 0.04, 21.91], [6.26, 6.24, 22.32], [0.07, 6.24, 24.07], [6.29, 6.24, 24.37], [4.21, 4.15, 24.77], [6.4, 4.36, 25.0], [6.17, 7.78, 47.1], [6.9, 5.02, 46.93], [7.99, 6.72, 47.09], [4.29, 6.52, 46.79], [3.87, 0.08, 45.88], [2.15, 6.2, 45.91], [4.02, 3.68, 45.37], [6.66, 2.15, 45.11], [6.02, 0.22, 45.14], [2.02, 4.28, 45.06], [1.97, 8.26, 45.0], [6.16, 4.2, 45.19], [5.28, 6.25, 44.9], [8.18, 7.69, 45.11], [1.72, 2.04, 44.57], [0.01, 4.28, 44.39], [8.12, 2.35, 43.42], [3.98, 2.52, 43.4], [2.49, 7.61, 43.06], [2.77, 4.35, 43.03], [5.55, 0.05, 43.06], [5.78, 3.79, 43.03], [4.44, 6.47, 42.79], [0.23, 6.44, 42.66], [0.09, 0.09, 41.74], [6.65, 6.23, 41.58], [0.11, 3.58, 41.42], [2.82, 2.08, 41.29], [2.19, 0.06, 41.02], [6.33, 4.21, 41.02], [6.34, 0.06, 41.01], [2.17, 4.21, 41.01], [1.54, 6.23, 40.74], [4.25, 7.74, 40.61], [6.1, 2.07, 40.35], [4.29, 4.3, 40.31], [4.13, 2.36, 39.23], [8.26, 2.36, 39.22], [6.89, 7.74, 39.02], [7.2, 4.3, 39.0], [1.59, 0.14, 38.96], [1.89, 3.56, 38.94], [0.5, 6.53, 38.74], [4.63, 6.52, 38.72], [4.49, 0.14, 37.64], [2.68, 6.23, 37.6], [4.52, 3.58, 37.35], [7.23, 2.08, 37.22], [6.6, 0.06, 36.94], [2.43, 4.21, 36.94], [2.44, 0.06, 36.93], [6.58, 4.21, 36.94], [5.95, 6.23, 36.67], [0.34, 7.74, 36.54], [2.19, 2.07, 36.27], [0.39, 4.3, 36.23], [0.23, 2.36, 35.15], [4.36, 2.36, 35.14], [2.99, 7.74, 34.94], [3.29, 4.3, 34.92], [6.0, 0.14, 34.88], [6.3, 3.56, 34.86], [4.91, 6.53, 34.66], [0.72, 6.52, 34.64], [0.59, 0.14, 33.56], [7.09, 6.23, 33.52], [0.62, 3.58, 33.27], [3.33, 2.08, 33.14], [2.7, 0.06, 32.87], [6.84, 4.21, 32.87], [6.85, 0.06, 32.86], [2.68, 4.21, 32.86], [2.05, 6.23, 32.59], [4.75, 7.74, 32.46], [6.59, 2.08, 32.18], [4.79, 4.28, 32.22], [4.66, 2.37, 31.1], [0.52, 2.34, 31.09], [7.63, 7.84, 30.94], [7.79, 4.31, 30.87], [2.12, 0.07, 30.75], [2.32, 3.71, 30.78], [1.03, 6.45, 30.66], [5.21, 6.4, 30.53], [5.08, 0.09, 29.55], [3.32, 6.22, 29.4], [5.08, 3.81, 29.41], [7.79, 2.09, 29.16], [7.09, 0.04, 28.88], [3.09, 4.18, 28.8], [3.11, 0.01, 28.82], [7.07, 4.19, 28.84], [6.87, 6.26, 28.87], [1.93, 8.22, 27.14], [2.85, 2.07, 28.46], [1.92, 4.23, 27.12], [1.26, 2.07, 26.97], [5.52, 2.1, 26.68], [6.77, 0.43, 26.89], [6.81, 3.75, 26.85]], "largest_force_eV_per_A": 0.054}, "notes_on_the_results": {"warnings": ["BiInO₃'s bare levels, and so the dipole, are those of its partly filled plane, and may be far from a real surface's. So may the line-up, where the crystals hardly bond.", "The joined cell has rearranged, moving an atom of O in BiInO₃ by 1.7 Å, and another search could end elsewhere.", "The comparison with measurements had no search of the whole zone, and took every spin–orbit shift from r²SCAN, so it doesn't test how the edges of BiInO₃ are found here."]}, "run_times": ["structure search with the learned potential PET-MAD and D3 (228 atoms): 635 s on 16 vCPUs (Intel Xeon).", "r²SCAN+rVV10 potentials and edges of a bulk crystal in our DFT code, 2 runs (8 to 20 atoms): 4 to 10 s each on 16 vCPUs (AMD EPYC).", "HSE06 band edges of a bulk crystal in our DFT code (8 atoms): 4 s on 16 vCPUs (AMD EPYC).", "HSE06 band edges of a bulk crystal in our DFT code (20 atoms): 13 s on 60 vCPUs (AMD EPYC).", "r²SCAN+rVV10 relaxation of a slab in our DFT code, 7 runs (100 to 228 atoms): 87 to 1,098 s each on 16 vCPUs (AMD EPYC, Intel Xeon).", "r²SCAN+rVV10 single point of a slab in our DFT code, 6 runs (100 to 228 atoms): 98 to 881 s each on 16 vCPUs (Intel Xeon).", "r²SCAN+rVV10 single point of a slab in our DFT code (228 atoms): 271 s on 60 vCPUs (Intel Xeon).", "HSE06 band edges of Mg₂NF, at listed points and over the zone, in our DFT code (8 atoms): 10 s on 16 vCPUs (AMD EPYC).", "HSE06 band edges of BiInO₃, at listed points and over the zone, in our DFT code (20 atoms): 39 s on 16 vCPUs (Intel Xeon).", "HSE06 band edges of BiInO₃ over the zone, without and with spin–orbit coupling, each started from r²SCAN, in our DFT code (20 atoms): 426 s on 16 vCPUs (Intel Xeon)."]}